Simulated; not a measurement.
{"series": "Co at the Σ5 (210)[001] symmetric tilt boundary of fcc metals", "what_changes": "the host", "about": "These values are gathered from the members' own records, and the series may have further members that aren't given here. A pair of members is compared in the methods that have both. The methods disagree on it if two put it in opposite orders, each by more than any stated margin, and it's otherwise too close to tell if one is within that margin. Signs are counted likewise. A percentage is null where the mean size is within the margin. Agreement between methods doesn't show that they're right.", "quantities": [{"quantity": "segregation energy, in eV: the guest's lowest form at the boundary less its lowest in the bulk, so negative where it's bound", "methods_and_checks": [{"for": ["Ni"], "about": "In our tests on 14 cases in metals, twice the area moved the lowest segregation energy by 0.04 eV on average (6% of the mean size, and at most 0.20 eV), and the change in the work of separation by 0.05 eV on average (5% of the mean size, and at most 0.39 eV). Harder searches on other potentials found a form over 0.05 eV lower, in the bulk or at the boundary, in none of 40 random cases, and on the faces in 1 of 40. This sort missed its lab check, of segregation energies in metals. Differences between guests' enthalpies in one metal were off by 0.43 eV, or 139% of their measured size. The median of three of our higher-energy boundaries stood for a polycrystal. Ours is the lowest site's energy at 0 K, while a measurement is made hot, and averages over many sites."}, {"for": ["Cu", "Rh", "Ir"], "about": "r²SCAN relaxations, from a learned potential's search, with the other methods as single points on those structures, scaled to their own lattices. They're at 0 K, with one guest in a small periodic cell. In our tests on 14 cases in metals, twice the area moved the lowest segregation energy by 0.04 eV on average (6% of the mean size, and at most 0.20 eV), and the change in the work of separation by 0.05 eV on average (5% of the mean size, and at most 0.39 eV). Harder searches on other potentials found a form over 0.05 eV lower, in the bulk or at the boundary, in none of 40 random cases, and on the faces in 1 of 40. This sort missed its lab check, of segregation energies in metals. Differences between guests' enthalpies in one metal were off by 0.43 eV, or 139% of their measured size. The median of three of our higher-energy boundaries stood for a polycrystal. Ours is the lowest site's energy at 0 K, while a measurement is made hot, and averages over many sites."}], "members": [{"member": "Ni"}, {"member": "Cu", "r²SCAN": -0.01}, {"member": "Rh", "r²SCAN": -0.26, "PBEsol": -0.27, "RPBE": -0.21}, {"member": "Ir", "r²SCAN": -0.21, "PBEsol": -0.21, "RPBE": -0.16}]}, {"quantity": "change in the ideal work of separation, in eV for each guest, when the boundary is parted into two free faces, with the guest in its lowest form on or just under either face", "methods_and_checks": [{"for": ["Ni"], "about": "In our tests on 14 cases in metals, twice the area moved the lowest segregation energy by 0.04 eV on average (6% of the mean size, and at most 0.20 eV), and the change in the work of separation by 0.05 eV on average (5% of the mean size, and at most 0.39 eV). Harder searches on other potentials found a form over 0.05 eV lower, in the bulk or at the boundary, in none of 40 random cases, and on the faces in 1 of 40. This sort passed its lab check, of the sign of a guest's effect on cohesion in metals. Most of those measurements are loose, and the size of the change is unchecked."}, {"for": ["Cu", "Rh", "Ir"], "about": "r²SCAN relaxations, from a learned potential's search, with the other methods as single points on those structures, scaled to their own lattices. They're at 0 K, with one guest in a small periodic cell. In our tests on 14 cases in metals, twice the area moved the lowest segregation energy by 0.04 eV on average (6% of the mean size, and at most 0.20 eV), and the change in the work of separation by 0.05 eV on average (5% of the mean size, and at most 0.39 eV). Harder searches on other potentials found a form over 0.05 eV lower, in the bulk or at the boundary, in none of 40 random cases, and on the faces in 1 of 40. This sort passed its lab check, of the sign of a guest's effect on cohesion in metals. Most of those measurements are loose, and the size of the change is unchecked."}], "members": [{"member": "Ni"}, {"member": "Cu", "r²SCAN": -0.02}, {"member": "Rh", "note": "In r²SCAN, on the faces, the cell without the guest is magnetic, which may be an artefact.", "r²SCAN": -0.17, "PBEsol": 0.05, "RPBE": 0.04}, {"member": "Ir", "note": "So its faces are metastable, and the value of a guest that disturbs them is unsure by up to about 0.5 eV.", "r²SCAN": -0.62, "PBEsol": -0.35, "RPBE": -0.4}]}]}